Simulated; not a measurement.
{"material": "amorphous Sb₂₄Ge₅Se₅₃.₂Te₁₇.₈", "family": "chalcogenide glasses", "design": {"Ge": 5, "As": 0, "Sb": 24, "Si": 0, "Ga": 0, "chalcogens": {"Se": 75, "Te": 25}}, "nominal_atomic_percent": {"Sb": 24, "Ge": 5, "Se": 53.25, "Te": 17.75}, "method": "One small cell of this glass. Two learned potentials were used, both NEPs fitted to r²SCAN-D3. The second is the first, fitted further with 1,739 structures of Sb with S, Se or Te. The second quenched this cell from the melt, at the density of its own larger glasses. The first's quench, which is also among the runs, only gave the glass's own record its density. r²SCAN-D3 in the DFT code relaxed the atoms without spin, with the volume held, and HSE06 was run on the result. A gap lies between a cell's highest filled and lowest empty levels at Γ. The gap without tail states leaves about four orbitals per hundred atoms out of each band. The formation energy is from the elements' crystals, with no correction. The quench is many orders of magnitude faster than any real melt's, and the glass has no hydrogen or pores, so a deposited film may be denser or lighter. This composition may crystallise or unmix when it is really melted. The potentials' structures are approximate, which can leave the gaps a little too narrow, and the second's haven't been compared with measurements.", "check_against_measurements": "None of these values has been checked against measurements.", "atoms_in_the_cell": {"Ge": 4, "Sb": 20, "Se": 44, "Te": 15}, "shows_crystalline_order": false, "formation_energy_ev_per_atom": -0.108, "r2scan_gap_ev": null, "r2scan_gap_without_tail_states_ev": 1.379, "hse06_gap_ev": null, "hse06_gap_without_tail_states_ev": 1.806, "relaxation": {"converged": true, "largest_force_left_ev_per_angstrom": 0.027}, "structure_from_the_learned_potential": {"cubic_cell_side_angstrom": 13.822, "positions_angstrom": {"Ge": [[5.033, 11.749, 13.315], [7.964, 0.103, 5.962], [9.177, 3.59, 5.519], [1.193, 7.912, 1.901]], "Sb": [[4.21, 3.967, 6.387], [1.828, 12.439, 12.804], [8.069, 2.835, 0.937], [4.145, 13.268, 6.491], [13.367, 10.487, 4.471], [13.19, 1.965, 10.751], [5.81, 1.256, 11.863], [9.954, 13.723, 2.097], [9.206, 10.74, 7.874], [7.037, 7.225, 4.075], [4.63, 7.845, 10.553], [10.93, 7.681, 3.701], [4.796, 6.897, 1.083], [7.273, 6.991, 8.089], [7.428, 5.513, 11.968], [9.879, 3.976, 9.468], [1.877, 6.627, 4.15], [11.627, 13.758, 8.012], [2.543, 1.305, 3.423], [1.05, 12.175, 9.188]], "Se": [[8.298, 13.19, 8.224], [6.005, 1.511, 9.259], [0.031, 1.392, 13.246], [0.321, 8.567, 8.701], [11.048, 10.257, 3.36], [13.131, 7.997, 5.314], [3.696, 13.462, 0.488], [9.344, 6.398, 10.288], [12.795, 7.371, 1.16], [11.774, 11.192, 7.572], [9.901, 1.313, 5.213], [0.762, 8.256, 10.98], [2.225, 2.432, 5.722], [2.075, 5.452, 7.139], [2.938, 11.159, 7.772], [5.578, 5.564, 9.597], [4.752, 4.448, 13.054], [11.277, 4.719, 5.517], [7.389, 0.46, 1.705], [6.162, 9.252, 9.045], [10.672, 2.136, 1.074], [3.975, 5.369, 3.141], [3.396, 10.346, 12.327], [6.512, 7.948, 12.451], [0.412, 4.545, 3.583], [8.173, 2.32, 12.126], [2.446, 7.258, 0.018], [9.151, 10.594, 10.514], [11.437, 3.626, 11.821], [6.054, 1.367, 5.438], [4.635, 9.276, 2.411], [5.225, 3.007, 0.982], [2.576, 13.714, 10.659], [2.816, 12.722, 4.322], [5.43, 7.084, 6.149], [7.846, 11.906, 4.668], [6.561, 12.59, 11.7], [7.869, 4.032, 7.431], [0.377, 0.31, 7.635], [13.726, 1.262, 3.483], [11.67, 13.645, 10.604], [9.041, 7.908, 5.578], [9.442, 5.678, 0.146], [1.228, 10.189, 2.429]], "Te": [[2.631, 7.886, 7.712], [2.036, 3.041, 13.156], [5.752, 10.985, 5.756], [13.163, 5.967, 11.345], [6.475, 10.647, 1.367], [7.404, 4.35, 3.782], [1.615, 4.473, 10.792], [13.136, 13.087, 2.117], [9.615, 12.073, 13.604], [8.845, 7.823, 1.309], [12.96, 4.836, 1.431], [11.078, 9.16, 11.282], [12.026, 5.08, 7.934], [12.014, 10.824, 13.324], [3.748, 2.56, 8.862]]}}, "structure_relaxed_by_dft": {"cubic_cell_side_angstrom": 13.822, "positions_angstrom": {"Ge": [[4.576, 11.629, 13.629], [7.761, 0.218, 6.028], [9.444, 3.5, 5.415], [1.307, 8.49, 2.096]], "Sb": [[3.652, 4.08, 6.994], [1.064, 12.825, 13.141], [8.416, 2.653, 0.588], [3.865, 13.747, 6.42], [13.241, 10.759, 4.633], [13.438, 1.728, 10.703], [5.603, 1.412, 12.093], [8.877, 12.905, 1.599], [8.83, 10.934, 7.657], [7.659, 7.234, 4.147], [4.849, 7.452, 10.617], [11.338, 7.629, 3.795], [5.113, 7.471, 1.514], [7.272, 6.881, 7.883], [8.099, 5.63, 11.878], [9.821, 3.562, 9.394], [2.1, 6.83, 4.104], [11.741, 13.657, 7.847], [2.056, 1.827, 3.44], [0.888, 11.621, 9.456]], "Se": [[8.456, 13.482, 8.267], [5.719, 1.517, 9.498], [0.135, 1.468, 13.303], [0.261, 8.471, 8.767], [11.078, 10.192, 3.303], [13.378, 8.268, 5.39], [3.202, 13.339, 0.71], [9.717, 6.122, 9.895], [13.075, 7.802, 1.111], [11.431, 11.076, 7.493], [9.629, 1.173, 4.878], [0.494, 8.498, 11.121], [1.808, 2.468, 5.922], [1.68, 5.521, 7.768], [3.219, 10.809, 8.73], [5.721, 5.334, 9.344], [5.014, 4.336, 12.672], [11.662, 4.309, 5.616], [6.955, 0.819, 1.662], [5.86, 8.987, 8.783], [10.884, 0.51, 0.645], [3.947, 5.566, 2.721], [3.187, 9.997, 12.548], [6.927, 7.849, 12.253], [0.41, 5.043, 3.324], [8.159, 1.794, 11.984], [2.778, 8.014, 0.084], [8.736, 9.792, 10.028], [11.754, 3.513, 11.557], [5.84, 1.591, 5.926], [4.684, 9.459, 3.12], [6.296, 4.273, 0.852], [2.285, 13.316, 10.94], [3.213, 13.381, 3.96], [5.732, 6.848, 5.766], [7.307, 12.095, 4.763], [5.878, 12.421, 11.792], [8.081, 3.879, 7.254], [0.506, 13.305, 7.535], [13.336, 1.225, 3.907], [11.685, 13.631, 10.476], [9.532, 7.797, 5.817], [10.091, 6.101, 13.625], [1.261, 10.753, 2.697]], "Te": [[2.72, 8.223, 8.045], [2.551, 3.131, 13.101], [5.394, 11.36, 6.34], [13.297, 6.033, 11.454], [6.336, 10.587, 1.421], [8.668, 4.701, 3.269], [1.802, 4.587, 10.658], [12.667, 13.296, 2.209], [8.322, 11.723, 12.838], [9.351, 8.126, 1.038], [0.357, 5.443, 0.718], [11.134, 9.567, 10.958], [12.262, 3.732, 8.031], [10.887, 10.269, 13.594], [3.303, 2.268, 9.171]]}}, "notes_on_the_results": {"why_null": "Values of r2scan_gap_ev and hse06_gap_ev that aren't known to be sound are left out."}, "run_times": ["the first learned potential's quench at 0.5 K/ps in LAMMPS, 4 melts to a run, 4 runs (400 atoms): 4,188 to 5,631 s each on 4 vCPUs (AMD EPYC, Intel Xeon).", "the second learned potential's quench at 0.5 K/ps in LAMMPS, 16 melts to a run: 6,504 s on 16 vCPUs (AMD EPYC).", "the second learned potential's quench of small cells in LAMMPS, 6 cells to a run: 136 s on 8 vCPUs (Intel Xeon).", "r²SCAN-D3 relaxation of the atoms in the DFT code, 6 cells to a run: 602 s on 16 vCPUs (AMD EPYC).", "HSE06 single point, 6 cells to a run: 459 s on 16 vCPUs (Intel Xeon).", "r²SCAN-D3 single point, 6 cells to a run: 66 s on 16 vCPUs (Intel Xeon)."]}